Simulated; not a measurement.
{"property": "segregation of a dopant, solute or vacancy to a planar fault", "host": "GaSb", "host_structure": "zinc-blende", "fault": "coherent twin boundary on (1 1 1)", "guest": "interstitial He, neutral", "series": ["Interstitials at the coherent twin boundary on (1 1 1) in zinc-blende GaSb"], "definition": "A segregation energy is that of the cell with the guest at a site, less that with it at the reference, 6.7 Å from the fault's middle. A negative one means that the fault binds the guest. The twin is a rotated one, which keeps the crystal's polarity. The record is for this charge alone, which needn't be the stable one.", "method": "r²SCAN, with plane waves and PAW, in a fixed periodic cell of 240 sites, in which the faults lie 18 Å apart and the guest 15.0 Å from its images. The learned potential PET-MAD, which knows no charge, relaxed 25 starts, in the empty spheres and bonds near the fault and far from it. r²SCAN relaxed every atom from 8 starts, among them the potential's lowest forms, shaken and without symmetry. The plane waves faded out smoothly about a cutoff of 360 eV, with Gaussian smearing of 0.01 eV, and energies are taken to zero width. The k-mesh was 2×2×1, shifted off Γ. The DFT code's search for lower electronic states ran on each final structure, and included magnetic ones. HSE06 and PBEsol repeated the main sites as single points on r²SCAN's structures, at 300 and 300 eV. The structures were scaled by 0.997 for PBEsol, which brings the pure host to that functional's own volume. There is no spin–orbit coupling, and no vibration or temperature. Neighbours are listed out to 3.24 Å, or to 1.22 times the nearest one's distance if that is more.", "known_errors": "No segregation energy has been checked against a measurement. Wider or longer cells moved ten guests' energies by 0.003 eV (3%) on average, and at most by 0.019. A search with about three times the starts, and harder shakes, changed one of 32 cases drawn at random by over 0.01 eV: an interstitial H, by 0.08. None of those guests had a lone pair.", "segregation_energy_on_the_lowest_site_found_in_the_fault's_own_layers_eV": {"r2SCAN": -0.138, "HSE06": -0.132, "PBEsol": -0.124}, "agreement": "The methods agree on the sign. They span 0.014, or 11% of their mean size.", "sites": [{"height_ang": -0.14, "segregation_energy_eV": {"r2SCAN": -0.138, "HSE06": -0.132, "PBEsol": -0.124}, "r2SCAN": {"neighbours_ang": "3 Ga at 2.809, 3 Sb at 2.943, 3 Sb at 3.251", "bader_charge_e": -0.06, "gap_on_a_mesh_that_misses_the_band_edges_eV": 1.13}}, {"height_ang": 3.11, "segregation_energy_eV": {"r2SCAN": 0.004}, "r2SCAN": {"neighbours_ang": "1 Ga at 2.691, 3 Ga at 2.697, 6 Sb at 3.075", "bader_charge_e": -0.07, "gap_on_a_mesh_that_misses_the_band_edges_eV": 1.13}}, {"height_ang": 6.65, "role": "the reference", "stands_at_eV": 0.0, "r2SCAN": {"neighbours_ang": "4 Ga at 2.696, 6 Sb at 3.075", "bader_charge_e": -0.07, "gap_on_a_mesh_that_misses_the_band_edges_eV": 1.13}}, {"height_ang": -6.65, "segregation_energy_eV": {"r2SCAN": 0.166}, "r2SCAN": {"neighbours_ang": "4 Sb at 2.713, 6 Ga at 3.065", "bader_charge_e": -0.07, "gap_on_a_mesh_that_misses_the_band_edges_eV": 1.13}}], "relaxation_volume_at_the_reference_from_the_cell's_pressure_r2SCAN_ang3": 4.4, "clean_fault_r2SCAN": {"energy_mJ_per_m2": 21.5, "expansion_along_the_normal_ang": 0.014, "volume_for_each_site_ang3": 28.85}, "perfect_crystal_r2SCAN": {"space_group": "F-43m (216)", "unstrained_cell_to_which_the_indices_refer": {"a_ang": 6.132, "b_ang": 6.132, "c_ang": 6.132, "alpha": 90.0, "beta": 90.0, "gamma": 90.0}, "bulk_modulus_at_fixed_shape_and_sites_GPa": 54, "unstrained_gap_eV": 0.42}, "structures_r2SCAN": {"about": "The atoms are those nearest the guest, in Å from it, with z along the fault's normal.", "cell_ang": [[13.009, -7.511, 0.0], [0.0, 15.021, 0.0], [0.0, 0.0, 35.433]], "at_a_height_of_-0.14_ang": ["He 0.000 0.000 0.000", "Ga 0.001 -2.540 -1.198", "Ga -2.200 1.271 -1.198", "Ga 2.201 1.271 -1.198", "Sb 2.198 1.270 1.487", "Sb -0.001 -2.540 1.487", "Sb -2.200 1.269 1.487", "Sb -2.167 -1.251 -2.075", "Sb 2.167 -1.251 -2.075", "Sb 0.000 2.503 -2.075", "Ga 2.162 -1.249 2.358", "Ga -0.002 2.498 2.358", "Ga -2.165 -1.250 2.358"], "at_the_reference": ["He 0.000 0.000 0.000", "Ga 0.000 0.000 2.695", "Ga -2.201 -1.271 -0.899", "Ga 0.000 2.542 -0.899", "Ga 2.201 -1.271 -0.899", "Sb 0.000 -2.510 -1.775", "Sb -2.174 1.256 -1.775", "Sb 2.174 1.255 -1.775", "Sb -2.174 -1.255 1.775", "Sb 0.000 2.511 1.775", "Sb 2.175 -1.255 1.775"]}, "run_times": ["r²SCAN relaxation of the perfect crystal, in the DFT code (2 atoms): 9 s on 8 vCPUs (AMD EPYC).", "r²SCAN relaxation of a fault, with single points of it and of the perfect crystal, in the DFT code (20 atoms): 244 s on 16 vCPUs (Intel Xeon).", "a search of a guest's sites and forms on the learned potential PET-MAD (240 atoms): 243 s on 16 vCPUs (AMD EPYC).", "r²SCAN runs of the wide cell without a guest, in the DFT code, 2 runs (240 atoms): 86 to 748 s each on 16 vCPUs (AMD EPYC 9755, Intel Xeon).", "r²SCAN relaxation and single point of a guest at one site, in the DFT code, 8 runs (241 atoms): 642 to 1,447 s each on 16 vCPUs (AMD EPYC, Intel Xeon).", "HSE06 single points on r²SCAN's structures, in the DFT code (241 atoms): 2,944 s on 32 vCPUs (AMD EPYC 9755).", "PBEsol search for the perfect crystal's volume, in the DFT code (2 atoms): 5 s on 8 vCPUs (AMD EPYC).", "PBEsol single points on r²SCAN's structures, in the DFT code, 2 runs (241 atoms): 470 to 915 s each on 16 vCPUs (Intel Xeon)."]}